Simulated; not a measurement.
{"material": "P2₁2₁2₁ BaSiO₃(001) on Pnma GeS(100)", "family": "junctions of semiconductors and insulators", "design": {"substrate": "GeS", "film": "BaSiO3", "fit": 1}, "method": "One abrupt interface between two stoichiometric slabs in vacuum, at 0 K, with the film strained to the substrate. Indices are on the axes of each space group's standard setting. Each crystal was relaxed beforehand in r²SCAN+rVV10 in VASP. The learned potential PET-MAD ranked its faces and endings, and with D3 chose the arrangement, and but for magnetic metals and some other magnets set the film's thinning and inner displacements and each slab's far face, which DFT holds as they are. r²SCAN+rVV10 in our DFT code (PAW, 480 eV, dipole correction) relaxed up to 6 Å on each side of the interface, and the same atoms of each slab alone, for up to three pairs of endings. The values are those of the pair with the highest work of separation less the cost of its two cuts, which is the potential's less what the bare slabs gain in DFT. Band edges are those of the unstrained bulk crystals in HSE06, plus any spin–orbit shift from r²SCAN in VASP, lined up by the atoms' potentials in each slab's middle, and followed to the interface along any field there.", "check_against_measurements": {"summary": "The valence offsets were compared with published measurements on 103 pairs, whatever face was measured, and the conduction offsets on 40, many of them derived from measured gaps. They were 0.91 and 0.93 eV off (root mean square). Half of the valence offsets were within 0.38 eV, but 19 missed by over 1 eV, and the worst by 3.9 eV. Sorted afterwards, those with a face that is said to be made neutral by a partly filled plane, or with a warning of a field, did no better than predicting no change, and those with a gap of over 6 eV were about 1.2 eV off. The work and the dipole are unchecked. About a fifth of the library was added after this comparison: most of its magnets, ordered alloys and semimetals, every crystal of over 24 atoms, and those with Pr, Nd or a noble gas.", "properties": {"valence offset": {"bar": "missed, with a mean error in a change of 0.92 eV, against a bar of 0.35 and 1.76 for predicting no change", "least_change_taken_as_resolved": "0.95 eV"}, "conduction offset": {"bar": "missed, with a mean error in a change of 0.70 eV, against a bar of 0.35 and 1.42 for predicting no change", "least_change_taken_as_resolved": "0.95 eV"}}}, "warnings": ["Nothing tests how far the two crystals would react in time, or whether this interface could be grown. Other faces, endings or oxygen contents can give very different values."], "substrate": {"formula": "GeS", "space_group": "Pnma", "lattice_lengths_A": [10.519, 3.602, 4.409], "face": "(100)", "cells_in_the_ending": 1, "outer_planes_before_relaxing": "GeS, GeS at 2.5 Å", "on_the_relaxed_bare_face": "each element's outermost atom lies at a depth of 0.0 Å for Ge and 0.3 Å for S", "hse06_gap_eV": 1.69, "r2scan_rvv10_gap_without_spin_orbit_coupling_eV": 1.3, "spin_orbit_coupling_included": true, "bare_ionisation_energy_eV": 5.16, "bare_electron_affinity_eV": 3.47}, "film": {"formula": "BaSiO3", "space_group": "P2_12_12_1", "lattice_lengths_A": [4.569, 5.577, 12.419], "face": "(001)", "cells_in_the_ending": 1, "outer_planes_before_relaxing": "O, Ba at 0.3 Å, SiO at 1.0 Å, O at 1.5 Å", "on_the_relaxed_bare_face": "each element's outermost atom lies at a depth of 0.0 Å for O, 0.3 Å for Ba and 1.2 Å for Si", "note": "The lattice lengths are the unstrained crystal's, and the bare levels the strained film's.", "hse06_gap_eV": 6.46, "r2scan_rvv10_gap_without_spin_orbit_coupling_eV": 5.34, "spin_orbit_coupling_included": true, "bare_ionisation_energy_eV": 6.11, "bare_electron_affinity_eV": -0.35}, "fit": "2 cells of BaSiO₃(001) on 3 of GeS(100), with [100] along [001], in 47.6 Å² and 120 atoms; the film is strained by −3.1% and −3.5% in the plane and +3.2% along its normal", "values": {"valence_offset_eV": -2.56, "conduction_offset_eV": 2.21, "work_of_separation_J_per_m2": 0.56, "shortest_distance_across_A": 2.03, "interface_dipole_eV": -1.61, "alignment": "straddling (type I), with the lower conduction edge in GeS and the higher valence edge in GeS"}, "standard_errors": {}, "definitions": {"valence_offset_eV": "The film's valence edge less the substrate's.", "conduction_offset_eV": "The film's conduction edge less the substrate's.", "work_of_separation_J_per_m2": "The energy to part the interface into two relaxed slabs, with the film still strained.", "shortest_distance_across_A": "The shortest distance between an atom of the substrate and one of the film.", "interface_dipole_eV": "How far joining raises the film's levels against the substrate's, from where a common vacuum level puts them."}, "search": ["the learned potential PET-MAD, with D3's dispersion, relaxed 32 placings, and has a work of separation of 0.54 J/m² for this one", "GeS ends, before relaxing and in one cell of its face, in GeS, GeS at 2.5 Å", "BaSiO₃ ends, before relaxing and in one cell of its face, in O, Ba at 0.3 Å, SiO at 1.0 Å, O at 1.5 Å", "BaSiO₃ is chiral, and the search may have laid it in either hand"], "other_endings": [], "bonding": "shortest distance across 2.03 Å (O–Ge, the film's atom first); contacts within 1.17 times their covalent radii and 0.7 Å of both atoms' shortest: O–Ge 2.1 per nm² at 2.03 Å, Ba–S 6.3 per nm² at 3.24–3.66 Å, Ba–Ge 6.3 per nm² at 3.39–3.87 Å", "structure": {"cell_A": [[0.0, 4.409, 0.0], [-10.806, 0.0, 0.0], [0.0, 0.0, 57.6]], "symbols": "Ge S S Ge Ge S S Ge Ge S S Ge Ge S S Ge Ge S S Ge Ge S S Ge Ge S S Ge Ge S S Ge Ge S S Ge Ge S S Ge Ge S S Ge Ge S S Ge Ge S S Ge Ge S S Ge Ge S S Ge O Ba O Si O O Si O Ba O O Ba O Si O O Si O Ba O O Ba O Si O O Si O Ba O O Ba O Si O O Si O Ba O O Ba O Si O O Si O Ba O O Ba O Si O O Si O Ba O", "substrate_atoms": 60, "positions_from_the_learned_potential_A": [[-4.5, 2.65, 7.07], [-6.3, 4.25, 7.38], [-4.5, 2.06, 9.41], [-6.3, 0.46, 9.71], [-4.5, 3.83, 12.43], [-6.3, 2.24, 12.73], [-4.5, 0.03, 14.8], [-6.3, 1.63, 15.09], [-4.5, 2.78, 17.69], [-6.3, 4.38, 17.99], [-4.5, 2.17, 20.06], [-6.3, 0.58, 20.35], [-4.5, 3.83, 22.95], [-6.3, 2.24, 23.24], [-4.5, 0.03, 25.31], [-6.3, 1.63, 25.61], [-4.47, 2.78, 28.3], [-6.31, 4.38, 28.54], [-4.49, 2.16, 30.65], [-6.28, 0.56, 30.83], [-0.9, 2.65, 7.07], [-2.7, 4.25, 7.38], [-0.9, 2.06, 9.41], [-2.7, 0.46, 9.71], [-0.9, 3.83, 12.43], [-2.7, 2.24, 12.73], [-0.9, 0.03, 14.8], [-2.7, 1.63, 15.09], [-0.9, 2.78, 17.69], [-2.7, 4.38, 17.99], [-0.9, 2.17, 20.06], [-2.7, 0.58, 20.35], [-0.9, 3.83, 22.95], [-2.7, 2.24, 23.24], [-0.9, 0.03, 25.31], [-2.7, 1.63, 25.61], [-0.81, 2.77, 28.33], [-2.67, 4.37, 28.63], [-0.89, 2.11, 30.77], [-2.72, 0.54, 30.95], [-8.11, 2.65, 7.07], [-9.9, 4.25, 7.38], [-8.1, 2.06, 9.41], [-9.9, 0.46, 9.71], [-8.1, 3.83, 12.43], [-9.91, 2.24, 12.73], [-8.1, 0.03, 14.8], [-9.91, 1.63, 15.09], [-8.1, 2.78, 17.69], [-9.91, 4.38, 17.99], [-8.1, 2.17, 20.06], [-9.91, 0.58, 20.35], [-8.1, 3.83, 22.95], [-9.91, 2.24, 23.24], [-8.1, 0.03, 25.31], [-9.91, 1.63, 25.61], [-8.18, 2.77, 28.35], [-9.89, 4.33, 28.56], [-8.06, 2.18, 30.82], [-9.84, 0.63, 31.46], [-3.28, 3.29, 50.53], [-1.72, 1.03, 50.24], [-0.47, 3.3, 49.57], [-4.32, 3.0, 49.38], [-4.26, 1.37, 49.0], [-3.84, 3.57, 47.87], [-3.72, 0.78, 47.54], [-2.15, 1.08, 47.41], [-0.96, 3.23, 46.63], [-4.65, 1.1, 46.28], [-1.98, 3.38, 44.18], [-3.65, 1.19, 43.86], [-4.87, 3.32, 43.16], [-1.01, 3.65, 42.95], [-1.1, 0.86, 42.57], [-1.52, 3.06, 41.48], [-1.61, 1.45, 41.1], [-3.16, 1.16, 40.89], [-4.37, 3.41, 40.2], [-0.64, 1.14, 39.87], [-3.36, 3.29, 37.8], [-1.69, 1.04, 37.47], [-0.54, 3.3, 36.61], [-4.33, 2.98, 36.58], [-4.22, 1.35, 36.26], [-3.78, 3.55, 35.12], [-3.72, 0.78, 34.77], [-2.16, 1.09, 34.59], [-1.1, 3.23, 33.81], [-4.73, 1.07, 33.59], [-8.68, 3.29, 50.53], [-7.12, 1.03, 50.24], [-5.88, 3.3, 49.57], [-9.73, 3.0, 49.38], [-9.66, 1.37, 49.0], [-9.25, 3.57, 47.87], [-9.12, 0.78, 47.54], [-7.56, 1.08, 47.41], [-6.36, 3.23, 46.63], [-10.05, 1.1, 46.28], [-7.39, 3.38, 44.18], [-9.06, 1.19, 43.86], [-10.27, 3.32, 43.16], [-6.41, 3.65, 42.95], [-6.5, 0.86, 42.57], [-6.92, 3.06, 41.48], [-7.02, 1.45, 41.1], [-8.57, 1.16, 40.89], [-9.78, 3.41, 40.2], [-6.04, 1.14, 39.87], [-8.84, 3.32, 37.68], [-7.11, 1.04, 37.43], [-5.89, 3.3, 36.73], [-9.79, 3.01, 36.44], [-9.68, 1.4, 36.07], [-9.3, 3.6, 34.95], [-9.09, 0.8, 34.64], [-7.54, 1.07, 34.51], [-6.27, 3.19, 33.71], [-10.04, 1.2, 33.38]], "relaxed_positions_A": [[-4.5, 2.65, 7.07], [-6.3, 4.25, 7.38], [-4.5, 2.06, 9.41], [-6.3, 0.46, 9.71], [-4.5, 3.83, 12.43], [-6.3, 2.24, 12.73], [-4.5, 0.03, 14.8], [-6.3, 1.63, 15.09], [-4.5, 2.78, 17.69], [-6.3, 4.38, 17.99], [-4.5, 2.17, 20.06], [-6.3, 0.58, 20.35], [-4.5, 3.83, 22.95], [-6.3, 2.24, 23.24], [-4.5, 0.03, 25.31], [-6.3, 1.63, 25.61], [-4.48, 2.81, 28.25], [-6.32, 4.4, 28.51], [-4.5, 2.18, 30.61], [-6.29, 0.59, 30.79], [-0.9, 2.65, 7.07], [-2.7, 4.25, 7.38], [-0.9, 2.06, 9.41], [-2.7, 0.46, 9.71], [-0.9, 3.83, 12.43], [-2.7, 2.24, 12.73], [-0.9, 0.03, 14.8], [-2.7, 1.63, 15.09], [-0.9, 2.78, 17.69], [-2.7, 4.38, 17.99], [-0.9, 2.17, 20.06], [-2.7, 0.58, 20.35], [-0.9, 3.83, 22.95], [-2.7, 2.24, 23.24], [-0.9, 0.03, 25.31], [-2.7, 1.63, 25.61], [-0.81, 2.81, 28.29], [-2.67, 4.39, 28.6], [-0.89, 2.15, 30.73], [-2.72, 0.57, 30.91], [-8.11, 2.65, 7.07], [-9.9, 4.25, 7.38], [-8.1, 2.06, 9.41], [-9.9, 0.46, 9.71], [-8.1, 3.83, 12.43], [-9.91, 2.24, 12.73], [-8.1, 0.03, 14.8], [-9.91, 1.63, 15.09], [-8.1, 2.78, 17.69], [-9.91, 4.38, 17.99], [-8.1, 2.17, 20.06], [-9.91, 0.58, 20.35], [-8.1, 3.83, 22.95], [-9.91, 2.24, 23.24], [-8.1, 0.03, 25.31], [-9.91, 1.63, 25.61], [-8.19, 2.8, 28.32], [-9.89, 4.38, 28.54], [-8.05, 2.21, 30.79], [-9.85, 0.66, 31.38], [-3.29, 3.3, 50.49], [-1.73, 1.04, 50.19], [-0.48, 3.31, 49.53], [-4.33, 3.01, 49.33], [-4.27, 1.38, 48.95], [-3.85, 3.58, 47.82], [-3.73, 0.79, 47.49], [-2.16, 1.09, 47.37], [-0.96, 3.24, 46.58], [-4.66, 1.11, 46.24], [-1.99, 3.39, 44.14], [-3.66, 1.2, 43.82], [-4.88, 3.33, 43.11], [-1.02, 3.66, 42.9], [-1.11, 0.87, 42.53], [-1.53, 3.07, 41.43], [-1.62, 1.46, 41.05], [-3.17, 1.17, 40.84], [-4.38, 3.42, 40.15], [-0.65, 1.15, 39.83], [-3.37, 3.28, 37.77], [-1.7, 1.03, 37.43], [-0.56, 3.29, 36.58], [-4.34, 2.97, 36.55], [-4.23, 1.35, 36.23], [-3.79, 3.55, 35.09], [-3.72, 0.77, 34.74], [-2.16, 1.08, 34.58], [-1.11, 3.23, 33.78], [-4.73, 1.06, 33.56], [-8.69, 3.3, 50.49], [-7.13, 1.04, 50.19], [-5.89, 3.31, 49.53], [-9.74, 3.01, 49.33], [-9.67, 1.38, 48.95], [-9.26, 3.58, 47.82], [-9.13, 0.79, 47.49], [-7.57, 1.09, 47.37], [-6.37, 3.24, 46.58], [-10.06, 1.11, 46.24], [-7.4, 3.39, 44.14], [-9.07, 1.2, 43.82], [-10.28, 3.33, 43.11], [-6.42, 3.66, 42.9], [-6.51, 0.87, 42.53], [-6.93, 3.07, 41.43], [-7.02, 1.46, 41.05], [-8.57, 1.17, 40.84], [-9.78, 3.42, 40.15], [-6.05, 1.15, 39.83], [-8.85, 3.31, 37.64], [-7.12, 1.04, 37.37], [-5.9, 3.29, 36.71], [-9.81, 3.01, 36.4], [-9.69, 1.4, 36.03], [-9.32, 3.6, 34.92], [-9.1, 0.8, 34.59], [-7.54, 1.06, 34.48], [-6.27, 3.19, 33.65], [-10.05, 1.19, 33.33]], "largest_force_eV_per_A": 0.042}, "notes_on_the_results": {"warnings": ["In the slab of BaSiO₃, the elements' potentials have shifted from the bulk's by amounts that differ by 0.32 eV, and their mean places its edges."]}, "run_times": ["structure search with the learned potential PET-MAD and D3 (120 atoms): 229 s on 16 vCPUs (AMD EPYC).", "r²SCAN+rVV10 potentials and edges of a bulk crystal in our DFT code, 2 runs (8 to 20 atoms): 6 to 14 s each on 16 vCPUs (AMD EPYC, Intel Xeon).", "HSE06 band edges of a bulk crystal in our DFT code, 2 runs (8 to 20 atoms): 6 to 12 s each on 16 vCPUs (AMD EPYC).", "r²SCAN+rVV10 relaxation of a slab in our DFT code, 3 runs (60 to 120 atoms): 74 to 531 s each on 16 vCPUs (Intel Xeon).", "r²SCAN+rVV10 single point of a slab in our DFT code, 3 runs (60 to 120 atoms): 37 to 263 s each on 16 vCPUs (Intel Xeon)."]}